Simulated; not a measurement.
{"material": "Cmcm InPO₄(011) on Pca2₁ ZrO₂(100)", "family": "junctions of semiconductors and insulators", "design": {"substrate": "ZrO2 Pca2_1", "film": "InPO4", "fit": 1}, "method": "One abrupt interface between two stoichiometric slabs in vacuum, at 0 K, with the film strained to the substrate. Indices are on the axes of each space group's standard setting. Each crystal was relaxed beforehand in r²SCAN+rVV10 in VASP. The learned potential PET-MAD ranked its faces and endings, and with D3 chose the arrangement, and but for magnetic metals and some other magnets set the film's thinning and inner displacements and each slab's far face, which DFT holds as they are. r²SCAN+rVV10 in our DFT code (PAW, 480 eV, dipole correction) relaxed up to 6 Å on each side of the interface, and the same atoms of each slab alone, for up to three pairs of endings. The values are those of the pair with the highest work of separation less the cost of its two cuts, which is the potential's less what the bare slabs gain in DFT. Band edges are those of the unstrained bulk crystals in HSE06, plus any spin–orbit shift from r²SCAN in VASP, lined up by the atoms' potentials in each slab's middle, and followed to the interface along any field there.", "check_against_measurements": {"summary": "The valence offsets were compared with published measurements on 103 pairs, whatever face was measured, and the conduction offsets on 40, many of them derived from measured gaps. They were 0.91 and 0.93 eV off (root mean square). Half of the valence offsets were within 0.38 eV, but 19 missed by over 1 eV, and the worst by 3.9 eV. Sorted afterwards, those with a face that is said to be made neutral by a partly filled plane, or with a warning of a field, did no better than predicting no change, and those with a gap of over 6 eV were about 1.2 eV off. The work and the dipole are unchecked. About a fifth of the library was added after this comparison: most of its magnets, ordered alloys and semimetals, every crystal of over 24 atoms, and those with Pr, Nd or a noble gas.", "properties": {"valence offset": {"bar": "missed, with a mean error in a change of 0.92 eV, against a bar of 0.35 and 1.76 for predicting no change", "least_change_taken_as_resolved": "0.95 eV"}, "conduction offset": {"bar": "missed, with a mean error in a change of 0.70 eV, against a bar of 0.35 and 1.42 for predicting no change", "least_change_taken_as_resolved": "0.95 eV"}}}, "warnings": ["Nothing tests how far the two crystals would react in time, or whether this interface could be grown. Other faces, endings or oxygen contents can give very different values."], "caution": "Some of these results are doubtful; see the notes after them.", "substrate": {"formula": "ZrO2", "space_group": "Pca2_1", "lattice_lengths_A": [5.272, 5.064, 5.085], "face": "(100)", "cells_in_the_ending": 1, "outer_planes_before_relaxing": "O, O at 0.5 Å, Zr at 1.1 Å, Zr at 1.4 Å (the cut goes through a plane of O₂, and leaves it partly filled, with O)", "on_the_relaxed_bare_face": "each element's outermost atom lies at a depth of 0.0 Å for O and 0.9 Å for Zr", "hse06_gap_eV": 5.5, "r2scan_rvv10_gap_without_spin_orbit_coupling_eV": 4.39, "spin_orbit_coupling_included": true, "bare_ionisation_energy_eV": 8.55, "bare_electron_affinity_eV": 3.05}, "film": {"formula": "InPO4", "space_group": "Cmcm", "lattice_lengths_A": [5.329, 7.944, 6.783], "face": "(011)", "cells_in_the_ending": 1, "outer_planes_before_relaxing": "O₄, P at 0.6 Å, In₂ at 1.1 Å, P at 1.7 Å", "on_the_relaxed_bare_face": "each element's outermost atom lies at a depth of 0.0 Å for O, 0.7 Å for P and 1.2 Å for In", "note": "The lattice lengths are the unstrained crystal's, and the bare levels the strained film's.", "hse06_gap_eV": 4.53, "r2scan_rvv10_gap_without_spin_orbit_coupling_eV": 3.34, "spin_orbit_coupling_included": true, "bare_ionisation_energy_eV": 8.98, "bare_electron_affinity_eV": 4.45}, "fit": "1 cell of InPO₄(011) on 2 of ZrO₂(100), with [100] along [001], in 51.5 Å² and 168 atoms; the film is strained by −3.0% and −4.6% in the plane and +3.5% along its normal", "values": {"valence_offset_eV": -0.32, "conduction_offset_eV": -1.29, "work_of_separation_J_per_m2": 1.36, "shortest_distance_across_A": 2.13, "interface_dipole_eV": 0.11, "alignment": "staggered (type II), with the lower conduction edge in InPO₄ and the higher valence edge in ZrO₂"}, "standard_errors": {}, "definitions": {"valence_offset_eV": "The film's valence edge less the substrate's.", "conduction_offset_eV": "The film's conduction edge less the substrate's.", "work_of_separation_J_per_m2": "The energy to part the interface into two relaxed slabs, with the film still strained.", "shortest_distance_across_A": "The shortest distance between an atom of the substrate and one of the film.", "interface_dipole_eV": "How far joining raises the film's levels against the substrate's, from where a common vacuum level puts them."}, "search": ["the learned potential PET-MAD, with D3's dispersion, relaxed 32 placings, and has a work of separation of 1.33 J/m² for this one", "ZrO₂ ends, before relaxing and in one cell of its face, in O, O at 0.5 Å, Zr at 1.1 Å, Zr at 1.4 Å (the cut goes through a plane of O₂, and leaves it partly filled, with O)", "InPO₄ ends, before relaxing and in one cell of its face, in O₄, P at 0.6 Å, In₂ at 1.1 Å, P at 1.7 Å"], "other_endings": [], "bonding": "shortest distance across 2.13 Å (In–O, the film's atom first); contacts within 1.17 times their covalent radii and 0.7 Å of both atoms' shortest: In–O 5.8 per nm² at 2.13–2.15 Å, O–Zr 11.6 per nm² at 2.20–2.72 Å, P–Zr 1.9 per nm² at 3.13 Å", "structure": {"cell_A": [[0.0, 5.085, 0.0], [-10.128, 0.0, 0.0], [0.0, 0.0, 50.4]], "symbols": "O O Zr Zr O O O O Zr Zr O O O O Zr Zr O O O O Zr Zr O O O O Zr Zr O O O O Zr Zr O O O O Zr Zr O O O O Zr Zr O O O O Zr Zr O O O O Zr Zr O O O O Zr Zr O O O O Zr Zr O O O O Zr Zr O O O O Zr Zr O O O O O O P In In P O O O O O O O O P In In P O O O O O O O O P In In P O O O O O O O O P In In P O O O O O O O O P In In P O O O O O O O O P In In P O O O O O O O O P In In P O O O O", "substrate_atoms": 84, "positions_from_the_learned_potential_A": [[-10.1, 3.84, 6.66], [-2.56, 1.14, 6.84], [-3.85, 2.55, 7.6], [-1.23, 5.04, 7.76], [-2.32, 3.48, 8.46], [-4.97, 1.27, 8.72], [-4.95, 3.8, 9.25], [-2.3, 0.86, 9.58], [-1.21, 2.54, 10.2], [-3.87, 5.06, 10.49], [-2.86, 3.31, 11.08], [-0.18, 1.26, 11.5], [-0.18, 3.8, 11.82], [-2.89, 0.71, 12.3], [-3.88, 2.55, 12.83], [-1.18, 0.01, 13.16], [-2.17, 3.25, 13.69], [-4.87, 1.27, 14.22], [-4.87, 3.81, 14.4], [-2.17, 0.71, 14.93], [-1.18, 2.55, 15.47], [-3.88, 0.01, 15.79], [-2.89, 3.25, 16.33], [-0.19, 1.27, 16.86], [-0.19, 3.81, 17.04], [-2.89, 0.71, 17.57], [-3.88, 2.55, 18.1], [-1.18, 0.01, 18.43], [-2.17, 3.25, 18.96], [-4.88, 1.28, 19.47], [-4.87, 3.82, 19.71], [-2.19, 0.75, 20.22], [-1.18, 2.55, 20.77], [-3.87, 0.01, 21.07], [-2.77, 3.36, 21.69], [-0.18, 1.21, 22.06], [-0.11, 3.78, 22.44], [-2.89, 0.83, 22.97], [-3.96, 2.54, 23.51], [-1.19, 5.09, 23.6], [-2.29, 3.45, 24.35], [-5.2, 1.38, 24.71], [-5.04, 3.84, 6.66], [-7.62, 1.14, 6.84], [-8.91, 2.55, 7.6], [-6.3, 5.04, 7.76], [-7.39, 3.48, 8.46], [-10.03, 1.27, 8.72], [-10.02, 3.8, 9.25], [-7.36, 0.86, 9.58], [-6.28, 2.54, 10.2], [-8.94, 5.06, 10.49], [-7.92, 3.31, 11.08], [-5.24, 1.26, 11.5], [-5.25, 3.8, 11.82], [-7.95, 0.71, 12.3], [-8.95, 2.55, 12.83], [-6.24, 0.01, 13.16], [-7.24, 3.25, 13.69], [-9.93, 1.27, 14.22], [-9.93, 3.81, 14.4], [-7.24, 0.71, 14.93], [-6.24, 2.55, 15.47], [-8.95, 0.01, 15.79], [-7.95, 3.25, 16.33], [-5.26, 1.27, 16.86], [-5.26, 3.81, 17.04], [-7.95, 0.71, 17.57], [-8.95, 2.55, 18.1], [-6.24, 0.01, 18.43], [-7.24, 3.25, 18.96], [-9.93, 1.26, 19.46], [-9.98, 3.82, 19.68], [-7.22, 0.67, 20.23], [-6.27, 2.54, 20.76], [-8.93, 5.04, 21.03], [-8.06, 3.15, 21.42], [-5.22, 1.27, 22.09], [-5.13, 3.84, 22.35], [-7.99, 0.67, 22.86], [-8.9, 2.42, 23.43], [-6.26, 5.02, 23.62], [-7.16, 3.24, 23.69], [-0.41, 1.5, 24.68], [-2.11, 0.22, 43.54], [-2.47, 2.83, 43.74], [-0.15, 3.77, 43.61], [-5.14, 4.07, 43.67], [-1.64, 3.93, 43.1], [-3.33, 1.46, 42.47], [-8.76, 4.07, 42.37], [-5.4, 4.01, 42.22], [-1.74, 3.76, 41.58], [-6.9, 3.95, 41.79], [-4.79, 2.75, 41.49], [-4.81, 0.17, 41.46], [-9.43, 2.85, 40.79], [-9.69, 0.38, 41.06], [-7.47, 1.38, 40.88], [-2.27, 1.25, 40.65], [-8.87, 1.49, 40.32], [-0.72, 4.13, 39.79], [-5.68, 1.45, 39.9], [-2.56, 1.44, 39.19], [-9.14, 1.35, 38.85], [-4.0, 1.42, 38.75], [-1.83, 0.28, 38.46], [-1.92, 2.75, 38.69], [-6.64, 0.14, 38.33], [-6.68, 2.73, 38.36], [-4.55, 3.94, 38.22], [-9.57, 3.96, 38.07], [-5.98, 3.96, 37.7], [-7.89, 1.42, 37.14], [-2.82, 3.96, 37.14], [-9.8, 3.96, 36.58], [-6.21, 3.94, 36.22], [-1.09, 3.94, 36.07], [-9.11, 2.71, 35.96], [-9.09, 0.11, 35.96], [-3.72, 2.67, 35.64], [-3.77, 0.19, 35.66], [-1.63, 1.4, 35.55], [-6.64, 1.42, 35.4], [-3.05, 1.41, 35.03], [-4.96, 3.96, 34.47], [-10.02, 1.42, 34.47], [-6.87, 1.41, 33.91], [-3.28, 1.4, 33.55], [-8.29, 1.4, 33.4], [-6.18, 0.17, 33.29], [-6.16, 2.65, 33.29], [-0.8, 0.13, 32.97], [-0.84, 2.73, 32.99], [-8.83, 3.95, 32.88], [-3.71, 3.96, 32.73], [-0.12, 3.96, 32.36], [-2.03, 1.42, 31.8], [-7.09, 3.96, 31.8], [-3.94, 3.96, 31.24], [-0.4, 3.98, 30.89], [-5.36, 3.92, 30.73], [-3.23, 2.72, 30.61], [-3.25, 0.12, 30.6], [-8.06, 2.5, 30.48], [-7.98, 0.03, 30.19], [-5.86, 1.35, 30.22], [-0.81, 1.49, 30.02], [-7.3, 1.34, 29.74], [-9.39, 3.59, 29.2], [-4.17, 1.45, 29.07], [-1.03, 1.12, 28.56], [-7.45, 1.61, 28.27], [-2.41, 1.51, 27.97], [-0.75, 4.76, 28.25], [-0.09, 2.1, 27.76], [-4.97, 0.17, 27.41], [-4.95, 2.79, 27.49], [-2.86, 4.03, 26.87], [-8.39, 4.28, 27.54], [-4.36, 4.01, 26.71], [-6.37, 1.56, 26.47], [-1.3, 2.82, 26.14], [-8.43, 4.01, 26.07], [-4.82, 3.9, 25.24], [-9.8, 4.11, 25.31], [-8.09, 2.54, 25.78], [-7.44, 5.04, 25.48]], "relaxed_positions_A": [[-10.1, 3.84, 6.66], [-2.56, 1.14, 6.84], [-3.85, 2.55, 7.6], [-1.23, 5.04, 7.76], [-2.32, 3.48, 8.46], [-4.97, 1.27, 8.72], [-4.95, 3.8, 9.25], [-2.3, 0.86, 9.58], [-1.21, 2.54, 10.2], [-3.87, 5.06, 10.49], [-2.86, 3.31, 11.08], [-0.18, 1.26, 11.5], [-0.18, 3.8, 11.82], [-2.89, 0.71, 12.3], [-3.88, 2.55, 12.83], [-1.18, 0.01, 13.16], [-2.17, 3.25, 13.69], [-4.87, 1.27, 14.22], [-4.87, 3.81, 14.4], [-2.17, 0.71, 14.93], [-1.18, 2.55, 15.47], [-3.88, 0.01, 15.79], [-2.89, 3.25, 16.33], [-0.19, 1.27, 16.86], [-0.19, 3.81, 17.04], [-2.89, 0.71, 17.57], [-3.88, 2.55, 18.1], [-1.18, 0.01, 18.43], [-2.17, 3.25, 18.96], [-4.88, 1.28, 19.47], [-4.87, 3.82, 19.72], [-2.18, 0.75, 20.22], [-1.17, 2.55, 20.77], [-3.87, 0.01, 21.06], [-2.77, 3.37, 21.69], [-0.17, 1.22, 22.06], [-0.1, 3.78, 22.45], [-2.88, 0.85, 22.97], [-3.96, 2.54, 23.52], [-1.19, 5.1, 23.6], [-2.29, 3.47, 24.36], [-5.18, 1.37, 24.72], [-5.04, 3.84, 6.66], [-7.62, 1.14, 6.84], [-8.91, 2.55, 7.6], [-6.3, 5.04, 7.76], [-7.39, 3.48, 8.46], [-10.03, 1.27, 8.72], [-10.02, 3.8, 9.25], [-7.36, 0.86, 9.58], [-6.28, 2.54, 10.2], [-8.94, 5.06, 10.49], [-7.92, 3.31, 11.08], [-5.24, 1.26, 11.5], [-5.25, 3.8, 11.82], [-7.95, 0.71, 12.3], [-8.95, 2.55, 12.83], [-6.24, 0.01, 13.16], [-7.24, 3.25, 13.69], [-9.93, 1.27, 14.22], [-9.93, 3.81, 14.4], [-7.24, 0.71, 14.93], [-6.24, 2.55, 15.47], [-8.95, 0.01, 15.79], [-7.95, 3.25, 16.33], [-5.26, 1.27, 16.86], [-5.26, 3.81, 17.04], [-7.95, 0.71, 17.57], [-8.95, 2.55, 18.1], [-6.24, 0.01, 18.43], [-7.24, 3.25, 18.96], [-9.92, 1.26, 19.46], [-9.99, 3.83, 19.68], [-7.21, 0.67, 20.23], [-6.27, 2.54, 20.76], [-8.93, 5.04, 21.03], [-8.07, 3.14, 21.41], [-5.22, 1.29, 22.09], [-5.12, 3.85, 22.36], [-7.98, 0.67, 22.87], [-8.89, 2.43, 23.42], [-6.26, 5.03, 23.63], [-7.14, 3.24, 23.69], [-0.42, 1.52, 24.67], [-2.11, 0.21, 43.53], [-2.47, 2.82, 43.74], [-0.15, 3.76, 43.6], [-5.14, 4.06, 43.66], [-1.64, 3.92, 43.09], [-3.33, 1.46, 42.46], [-8.76, 4.06, 42.37], [-5.4, 4.0, 42.22], [-1.74, 3.76, 41.57], [-6.9, 3.94, 41.79], [-4.79, 2.74, 41.48], [-4.81, 0.16, 41.45], [-9.43, 2.84, 40.78], [-9.69, 0.37, 41.05], [-7.47, 1.37, 40.87], [-2.27, 1.24, 40.65], [-8.87, 1.48, 40.31], [-0.72, 4.12, 39.79], [-5.68, 1.45, 39.9], [-2.56, 1.43, 39.18], [-9.14, 1.35, 38.84], [-4.0, 1.41, 38.74], [-1.83, 0.27, 38.45], [-1.92, 2.74, 38.68], [-6.64, 0.13, 38.32], [-6.68, 2.72, 38.35], [-4.55, 3.93, 38.22], [-9.57, 3.95, 38.06], [-5.98, 3.95, 37.7], [-7.89, 1.41, 37.14], [-2.82, 3.96, 37.14], [-9.79, 3.95, 36.58], [-6.21, 3.93, 36.21], [-1.09, 3.93, 36.06], [-9.11, 2.7, 35.96], [-9.09, 0.1, 35.96], [-3.72, 2.66, 35.63], [-3.77, 0.18, 35.65], [-1.63, 1.4, 35.55], [-6.64, 1.41, 35.39], [-3.05, 1.41, 35.03], [-4.96, 3.95, 34.47], [-10.02, 1.41, 34.47], [-6.87, 1.41, 33.91], [-3.28, 1.39, 33.54], [-8.29, 1.39, 33.39], [-6.18, 0.16, 33.29], [-6.16, 2.64, 33.29], [-0.8, 0.12, 32.96], [-0.84, 2.72, 32.98], [-8.83, 3.94, 32.87], [-3.71, 3.95, 32.72], [-0.12, 3.95, 32.36], [-2.03, 1.41, 31.8], [-7.09, 3.96, 31.8], [-3.94, 3.95, 31.24], [-0.39, 3.97, 30.89], [-5.36, 3.9, 30.72], [-3.22, 2.72, 30.6], [-3.25, 0.11, 30.59], [-8.06, 2.47, 30.49], [-7.98, 0.01, 30.18], [-5.86, 1.33, 30.22], [-0.8, 1.48, 30.01], [-7.3, 1.33, 29.74], [-9.39, 3.56, 29.19], [-4.17, 1.45, 29.07], [-1.03, 1.1, 28.56], [-7.46, 1.61, 28.27], [-2.41, 1.49, 27.97], [-0.74, 4.73, 28.25], [-0.1, 2.08, 27.75], [-4.97, 0.17, 27.41], [-4.97, 2.8, 27.51], [-2.87, 4.01, 26.9], [-8.37, 4.27, 27.55], [-4.36, 4.01, 26.72], [-6.38, 1.57, 26.47], [-1.3, 2.83, 26.14], [-8.43, 4.01, 26.08], [-4.83, 3.89, 25.26], [-9.81, 4.13, 25.34], [-8.1, 2.54, 25.77], [-7.44, 5.04, 25.48]], "largest_force_eV_per_A": 0.069}, "notes_on_the_results": {"warnings": ["ZrO₂'s bare levels, and so the dipole, are those of its partly filled plane, and may be far from a real surface's. So may the line-up, where the crystals hardly bond.", "Alone, the slab of InPO₄ has rearranged, moving an atom of O by 1.4 Å. Its bare levels are that slab's, and the work is measured against it."]}, "run_times": ["structure search with the learned potential PET-MAD and D3 (168 atoms): 548 s on 16 vCPUs (Intel Xeon).", "r²SCAN+rVV10 potentials and edges of a bulk crystal in our DFT code, 2 runs (12 atoms): 8 s each on 16 vCPUs (AMD EPYC, Intel Xeon).", "HSE06 band edges of a bulk crystal in our DFT code, 2 runs (12 atoms): 8 to 18 s each on 16 vCPUs (AMD EPYC).", "r²SCAN+rVV10 relaxation of a slab in our DFT code, 3 runs (84 to 168 atoms): 80 to 796 s each on 16 vCPUs (Intel Xeon).", "r²SCAN+rVV10 single point of a slab in our DFT code, 3 runs (84 to 168 atoms): 24 to 225 s each on 16 vCPUs (AMD EPYC, Intel Xeon)."]}